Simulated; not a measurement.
{"material": "amorphous As₃₄Si₉Se₃₉.₉Te₁₇.₁", "family": "chalcogenide glasses", "design": {"Ge": 0, "As": 34, "Sb": 0, "Si": 9, "Ga": 0, "chalcogens": {"Se": 70, "Te": 30}}, "nominal_atomic_percent": {"As": 34, "Si": 9, "Se": 39.9, "Te": 17.1}, "method": "One small cell of this glass, which a learned potential quenched from the melt. r²SCAN-D3 in the DFT code relaxed the atoms without spin, in a cell whose volume the potential had set, and HSE06 was run on the result. A gap lies between a cell's highest filled and lowest empty levels at Γ. The gap without tail states leaves about four orbitals per hundred atoms out of each band. The formation energy is from the elements' crystals, with no correction. The quench is many orders of magnitude faster than any real melt's, and the glass has no hydrogen or pores, so a deposited film may be denser or lighter. This composition may crystallise or unmix when it is really melted. In tests r²SCAN-D3 lowered the potential's resting cells by 20 to 75 meV/atom, so the potential's structures are approximate.", "check_against_measurements": "None of these values has been checked against measurements.", "atoms_in_the_cell": {"As": 26, "Se": 31, "Si": 7, "Te": 13}, "shows_crystalline_order": false, "formation_energy_ev_per_atom": -0.071, "r2scan_gap_ev": 0.612, "r2scan_gap_without_tail_states_ev": 1.391, "hse06_gap_ev": 0.936, "hse06_gap_without_tail_states_ev": 1.809, "relaxation": {"converged": true, "steps": 13, "energy_change_ev": -2.512, "largest_force_left_ev_per_angstrom": 0.067}, "structure_from_the_learned_potential": {"cubic_cell_side_angstrom": 13.481, "positions_angstrom": {"As": [[6.407, 13.316, 11.35], [8.681, 4.776, 8.94], [2.36, 7.834, 4.946], [9.85, 13.079, 11.84], [9.848, 2.307, 1.112], [6.596, 12.444, 7.414], [3.239, 11.713, 6.539], [3.677, 4.614, 2.598], [5.562, 3.048, 8.918], [11.248, 9.265, 7.672], [5.007, 5.251, 4.618], [0.25, 6.287, 7.643], [6.743, 6.432, 11.347], [9.032, 8.563, 4.24], [13.034, 1.865, 3.907], [3.765, 6.085, 12.752], [11.038, 3.386, 11.351], [8.157, 0.75, 13.268], [2.808, 0.695, 2.739], [6.432, 5.253, 7.972], [10.196, 11.258, 4.825], [7.481, 8.057, 6.088], [11.604, 7.021, 8.708], [9.742, 13.257, 3.336], [8.549, 8.037, 0.348], [11.425, 3.455, 6.538]], "Se": [[5.765, 3.219, 11.368], [1.113, 1.179, 5.632], [5.277, 5.577, 1.117], [4.311, 8.838, 3.946], [8.112, 11.811, 10.662], [8.954, 6.663, 10.379], [9.65, 10.153, 0.005], [0.596, 11.085, 4.32], [2.726, 0.786, 11.367], [2.293, 4.147, 12.775], [4.775, 3.007, 5.516], [11.359, 12.88, 6.344], [11.66, 12.64, 1.932], [11.34, 10.525, 9.741], [2.07, 12.513, 1.116], [5.495, 6.958, 9.356], [1.175, 11.843, 7.823], [3.269, 5.959, 6.12], [5.147, 11.787, 12.698], [12.685, 4.147, 4.62], [1.375, 9.192, 9.903], [1.167, 2.374, 2.202], [4.422, 13.416, 7.758], [13.233, 10.847, 12.825], [12.078, 7.641, 12.21], [6.707, 8.603, 12.362], [6.405, 11.609, 5.121], [12.126, 8.785, 2.399], [4.273, 9.736, 7.582], [4.583, 1.497, 1.238], [3.18, 3.544, 9.052]], "Si": [[12.029, 10.877, 3.347], [11.755, 9.348, 0.21], [12.888, 9.442, 11.036], [3.681, 13.451, 13.3], [0.108, 12.623, 5.96], [3.499, 2.953, 11.247], [5.6, 9.544, 5.723]], "Te": [[10.098, 5.8, 6.861], [1.611, 6.372, 2.682], [13.25, 3.81, 8.361], [9.245, 4.307, 13.046], [8.602, 9.534, 7.916], [7.762, 12.563, 1.747], [11.971, 1.765, 13.179], [7.21, 8.837, 2.48], [9.709, 1.524, 10.025], [6.761, 1.823, 4.489], [2.391, 7.936, 0.562], [7.996, 1.175, 6.868], [1.648, 6.659, 9.838]]}}, "structure_relaxed_by_dft": {"cubic_cell_side_angstrom": 13.481, "positions_angstrom": {"As": [[6.403, 13.413, 11.392], [8.74, 4.491, 8.711], [2.529, 7.945, 5.344], [9.923, 13.22, 11.815], [9.622, 2.194, 1.248], [6.858, 12.576, 7.302], [3.419, 11.777, 6.73], [3.364, 5.058, 2.651], [5.628, 2.802, 9.216], [11.233, 9.177, 7.488], [4.979, 5.301, 4.533], [0.353, 5.895, 7.724], [6.837, 6.319, 11.334], [9.079, 8.697, 4.075], [13.15, 1.605, 4.0], [3.874, 6.06, 12.57], [10.753, 3.718, 11.639], [8.148, 0.601, 13.339], [2.956, 0.93, 2.797], [6.383, 4.885, 8.031], [9.886, 10.97, 4.757], [7.519, 8.057, 5.916], [11.7, 6.855, 8.481], [9.521, 12.992, 3.312], [8.755, 8.267, 0.166], [11.346, 3.171, 6.601]], "Se": [[5.545, 3.177, 11.63], [1.454, 0.908, 5.48], [5.09, 5.825, 1.173], [4.344, 8.947, 4.085], [8.113, 12.016, 10.561], [9.143, 6.103, 10.407], [9.737, 10.469, 0.038], [0.366, 10.874, 4.673], [2.508, 0.697, 11.514], [2.132, 4.253, 12.593], [4.599, 2.994, 5.181], [11.606, 13.365, 6.59], [11.62, 12.645, 2.096], [11.359, 10.606, 9.46], [2.395, 12.399, 1.491], [5.697, 6.777, 9.272], [1.41, 12.004, 8.047], [3.56, 6.027, 6.331], [5.138, 11.872, 12.702], [12.71, 3.87, 4.769], [1.064, 8.936, 9.422], [1.105, 2.358, 2.207], [4.675, 13.478, 7.891], [13.255, 11.067, 12.465], [12.007, 7.82, 12.131], [7.065, 8.646, 11.974], [6.334, 11.763, 5.084], [12.348, 8.94, 2.187], [4.535, 9.809, 7.724], [4.523, 1.735, 1.047], [3.246, 3.245, 9.024]], "Si": [[11.902, 10.831, 3.467], [11.84, 9.619, 0.058], [12.836, 9.517, 10.807], [3.619, 13.464, 13.397], [0.151, 12.636, 6.209], [3.303, 2.844, 11.282], [5.732, 9.65, 5.774]], "Te": [[10.135, 5.665, 6.691], [1.639, 6.95, 3.081], [13.011, 3.603, 8.608], [9.043, 4.415, 0.036], [8.646, 9.191, 7.994], [7.494, 12.381, 1.699], [11.742, 1.813, 13.312], [7.204, 8.546, 2.282], [9.424, 1.85, 10.256], [6.672, 1.867, 4.245], [2.327, 8.001, 12.938], [8.087, 1.35, 6.517], [1.418, 6.56, 10.296]]}}, "run_times": ["a learned potential's quench at 0.5 K/ps in LAMMPS, 4 melts to a run, 4 runs (399 to 401 atoms): 6,061 to 6,212 s each on 4 vCPUs (AMD EPYC).", "a learned potential's quench of 6 small cells in LAMMPS (82 atoms): 209 s on 4 vCPUs (AMD EPYC).", "r²SCAN-D3 relaxation, 6 runs (77 to 83 atoms): 101 to 244 s each on 16 vCPUs (AMD EPYC, Intel Xeon).", "r²SCAN-D3 single point, 6 runs (77 to 83 atoms): 9 to 16 s each on 16 vCPUs (AMD EPYC).", "HSE06 single point, 6 runs (77 to 83 atoms): 24 to 73 s each on 16 vCPUs (AMD EPYC, Intel Xeon)."]}